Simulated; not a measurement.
{"reaction": "Ni(CO)3 + SiH4 → NiH(SiH3)(CO)3", "what": "Oxidative addition in the gas: the metal inserts into the Si–H bond of SiH4.", "about": "One reaction of two uncharged molecules in the gas. The first is a precursor for atomic layer or chemical vapour deposition, a fragment of one or the product of its earlier exchanges, and the other a co-reactant, etchant, by-product or radical that it may meet. Such reactions run where doses overlap, and are only analogues of those on a surface. The reaction was listed by rule, so the same pair may react faster in another way, and its molecules may never have been made. Each is taken as a monomer, though some, such as BH3 and many of Al's, dimerise. Formulas show which atoms are joined, and no multiple bonds.", "method": {"program": "PySCF 2.15.1, in Gaussian basis sets with density fitting. Elements beyond Kr have scalar-relativistic core potentials, and lighter ones no relativity.", "search": "The learned potential OrbMol-v2 searched each molecule's shapes, conformers and spins. It sought the path from random guesses with the bonds half made, and by drawing the free molecules together, and followed each saddle down on both sides. Isomers of one complex are taken to interconvert freely.", "structures": "The lowest few forms of each molecule and the lowest path's saddles were relaxed in ωB97X-D3(BJ), in def2-TZVP with def2-SVP on C and H. So were that path's intermediates, and the reactants' complex and the deepest one where the potential binds them by over 34 kJ/mol, in one whole spin. That functional also gave the harmonic vibrations (by finite differences), the dipoles, the Mayer bond orders and the Hirshfeld charges, whose free atoms are spherical, spin-restricted Hartree–Fock ones.", "energies": "Single points on those structures in def2-TZVPD, with no counterpoise correction. ωB97M-V is the main method, and each molecule has the spin that is lowest in it. Open shells are unrestricted, and so is a singlet saddle, pair's complex or molecule with a partly filled d shell, where ωB97X-D3(BJ) finds that lower. Those states were tested for stability only in that functional, from which the others start. The d⁰ molecules of Cr, Ru and Os were tested too, unless a doubt says otherwise, but are taken as open shells only where all four functionals prefer that by 8 kJ/mol or more, since exact exchange favours it. Other singlet molecules are restricted and untested. r²SCAN has no exact exchange, and usually puts barriers too low. Spin–orbit coupling is left out, but for the levels of free O, OH and halogen atoms, which are from separate first-order PBE0 runs in our DFT code.", "CCSD(T)": "On restricted Hartree–Fock orbitals with a frozen core, in def2-TZVPP, plus MP2's change on going to def2-QZVPP. It isn't extrapolated to a complete basis. Transition metals' outer s and p shells, and the d shells of Ga to Br and In to I, are correlated in these valence bases with no counterpoise correction, which overbinds their saddles and complexes (by up to 26 kJ/mol, or 39%, in a few tests in MP2).", "thermal_terms": "Ideal gases at 1 bar, of rigid rotors with unscaled harmonic vibrations, each in one conformer. The entropy of modes under about 100 cm⁻¹ is damped by Grimme's formula. All the methods share these terms."}, "known_errors": ["Against measurements on small molecules, ωB97M-V missed three of our five marks. Its reaction enthalpies are off by 7 kJ/mol on average (8%) in 27 cases with no transition metal, which passed, and by 20 (24%) in 14 with one, which missed. Its 16 rates of abstraction are off threefold on average, which passed. Its 12 other rates are off twentyfold, and their changes between like cases by 106%, which missed. The worst are its only two of transition metals: Ti(NMe2)4 with NH3 is ten million times too slow, for no known reason, and Fe(CO)4 with H2, which changes spin, 20,000 times too fast. Its 20 activation energies are off by 7 kJ/mol (42%), which missed. In that order CCSD(T), which lacks that Ti case, is off by 6%, 16%, elevenfold, eightfold and 21%. Four more cases have no calculated rate. Nearly all the rates are of silanes and germanes, and none is of Mo, W, Ru, Rh or Ir, nor of an exchange between centres, a silylation, an addition to an oxo or a transfer of O.", "In 47 random cases with a rate, most of them small, a separate search from other random starts gave one over ten times higher in 1 (2%), by 300,000 times, and over ten times lower in 2.", "DFT refines only the potential's lowest saddle for a stage, unless that fails. "], "molecules": {"Ni(CO)3": {"spin": "singlet", "charges_e": ["Ni -0.04"], "dipole_D": 0.0, "symmetry_number": 6}, "SiH4": {"spin": "singlet", "reacting_bonds": ["Si–H 1.48 Å, order 0.96"], "charges_e": ["Si +0.29"], "dipole_D": 0.0, "symmetry_number": 12}, "NiH(SiH3)(CO)3": {"spin": "singlet", "reacting_bonds": ["Ni–Si 2.29 Å, order 0.73", "Ni–H 1.49 Å, order 0.70"], "charges_e": ["Ni -0.07"], "dipole_D": 0.35, "symmetry_number": 3}}, "the_parted_bond_in_the_product": "Si–H 3.78 Å, order 0.10", "reaction_enthalpy_at_298_K_kJ_mol": {"ωB97M-V": 26.1, "PW6B95-D3(BJ)": 33.1, "PBE0-D3(BJ)": 15.6, "r²SCAN-D4": -1.3, "CCSD(T)": 14.0, "range": "34.4 kJ/mol, 191% of their mean size", "signs": "too near zero to tell"}, "of_which_zero_point_kJ_mol": 6.5, "reaction_entropy_at_298_K_J_mol_K": -143.5, "ωB97M-V_reaction_free_energy_at_1_bar_kJ_mol": {"100 °C": 80.0, "200 °C": 94.7, "300 °C": 109.3, "400 °C": 123.6}, "paths": [{"whole_spin": "singlet", "tries": 240, "path": "None was found, which doesn't show that the reaction is slow.", "lowest_complexes_found": [{"what": "an intermediate with both the old and the new bonds", "enthalpy_over_the_free_reactants_at_298_K_kJ_mol": {"ωB97M-V": -30.0, "PW6B95-D3(BJ)": -23.6, "PBE0-D3(BJ)": -34.4, "r²SCAN-D4": -45.7, "range": "22.1 kJ/mol, 66% of their mean size", "signs": "agree"}, "entropy_at_298_K_J_mol_K": -117.2, "parting": ["Si–H 1.57 Å, order 0.66"], "forming": ["Ni–Si 2.52 Å, order 0.39", "Ni–H 1.62 Å, order 0.31"], "charge_on_the_first_reactants_atoms_e": -0.02}]}], "doubts": ["Some of these results are doubtful; see the notes after them."], "notes_on_the_results": {"doubts": ["CCSD(T) is unsure for NiH(SiH3)(CO)3, whose T1 diagnostic is 0.045.", "In ωB97X-D3(BJ) NiH(SiH3)(CO)3 has a singlet form at least 62 kJ/mol lower, in which a new H–Si bond has formed, so it may not last."]}, "run_times": ["search over shapes, conformers and spins, with the learned potential OrbMol-v2, 3 runs (5 to 12 atoms): 13 to 50 s each on 4 vCPUs (AMD EPYC, Intel Xeon).", "ωB97X-D3(BJ) relaxations and vibrations, and single points in four functionals, in PySCF, 2 runs (7 to 12 atoms): 214 to 929 s each on 8 vCPUs (AMD EPYC, Intel Xeon).", "ωB97X-D3(BJ) relaxations and vibrations, and single points in four functionals, in PySCF (5 atoms): 24 s on 4 vCPUs (AMD EPYC).", "search for a reaction's path, with the learned potential OrbMol-v2, 2 runs (12 atoms): 362 to 534 s each on 16 vCPUs (AMD EPYC).", "ωB97X-D3(BJ) relaxation of a complex, its vibrations, and single points in four functionals, in PySCF (12 atoms): 927 s on 8 vCPUs (AMD EPYC).", "CCSD(T) in a triple-zeta basis, and MP2 in that and a quadruple-zeta one, in PySCF, 2 runs (7 to 12 atoms): 718 to 2,850 s each on 16 vCPUs (AMD EPYC).", "CCSD(T) in a triple-zeta basis, and MP2 in that and a quadruple-zeta one, in PySCF (5 atoms): 38 s on 4 vCPUs (AMD EPYC)."]}